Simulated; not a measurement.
{"formula": "Ra2Os7O18", "space_group": "P-1", "property": "plasma frequency and Fermi velocity", "method": {"name": "r²SCAN", "program": "The DFT code and BoltzTraP2 26.3.1", "known_error": "In our tests on 28 metals, its plasma frequencies missed the measured ones by 13% in the median and were mostly too high, most of all in the magnets Fe and FeSn, at 1.7 and 2.6 times the measured."}, "notes": ["BoltzTraP2 interpolated the bands from 926 irreducible k-points. The sums over the Fermi surface are at 300 K, without spin–orbit coupling. The plasma frequency is Drude's, unscreened. All electrons are taken to have one mean free path λ, which isn't calculated. Correlations that make electrons heavier are left out.", "These are the figures of the magnetic order that is given, and can change much with that order.", "The remaining notes are on the crystal's structure and ground state.", "Nearly all the compounds of Ra from which the hull is built are copies of like elements' compounds, so a missing competing phase is likelier than usual.", "Without a U, r²SCAN can turn an insulating oxide or halide with moments into a metal.", "The magnetic orders were compared without spin–orbit coupling, which is strong on Os, and can change which is lowest.", "r²SCAN can give a metal moments that are too large, or that the real one lacks, and can choose the wrong order."], "structure": {"cell": {"a": 6.851, "b": 7.318, "c": 7.476, "alpha": 94.99, "beta": 92.01, "gamma": 115.35}, "sites": [["Ra", "2i", 0.3109, 0.6825, 0.1227], ["Os", "1a", 0, 0, 0], ["Os", "2i", 0.1953, 0.3669, 0.6766], ["Os", "2i", 0.2093, 0.8557, 0.6813], ["Os", "2i", 0.3718, 0.282, 0.3983], ["O", "2i", 0.0751, 0.7656, 0.4577], ["O", "2i", 0.0873, 0.2541, 0.8996], ["O", "2i", 0.1142, 0.5846, 0.7601], ["O", "2i", 0.0895, 0.1488, 0.2489], ["O", "2i", 0.2617, 0.9762, 0.925], ["O", "2i", 0.2894, 0.1409, 0.6194], ["O", "2i", 0.331, 0.5349, 0.4734], ["O", "2i", 0.4834, 0.555, 0.7955], ["O", "2i", 0.5068, 0.9069, 0.6747]], "relaxed_in": "r²SCAN", "starting_structure": "a guess, made by putting other elements into another crystal's structure, with its cell estimated from like compounds, by learned potentials and a fit to DFT's volumes"}, "values": {"plasma_frequency_eV": 1.1, "rms_fermi_velocity_1e5_m_per_s": 1.36, "resistivity_times_mean_free_path_1e-16_ohm_m2": 60.5, "lowest_plasma_frequency_eV": 0.91, "highest_plasma_frequency_eV": 1.33, "resistivity_times_mean_free_path_along_best_axis_1e-16_ohm_m2": 43.7, "resistivity_times_mean_free_path_along_worst_axis_1e-16_ohm_m2": 82.2, "spin_polarisation_of_current_percent": 3}, "ground_state": {"method": "r²SCAN", "program": "dft", "energy_above_hull_meV_per_atom": 0, "magnetic_order": "ferrimagnetic"}, "notes_on_the_results": {"notes": ["The plasma frequency is 1.33 eV at 8° from [1−10], 1.03 at 17° from [111] and 0.91 at 20° from [11−1], with a root mean square of 1.10.", "The resistivity times λ is 43.7 × 10⁻¹⁶ Ω m² at 6° from [1−10], 68.6 at 21° from [111] and 82.2 at 22° from [11−1], with a harmonic mean of 60.5.", "The mean plasma frequency is 0.79 eV for the majority spin and 0.77 eV for the minority spin, which add in squares. In these sums the two spins have 0.12 and 0.20 states per eV and atom, with root-mean-square velocities of 1.60 and 1.20 × 10⁵ m/s. With one relaxation time, the current's spin polarisation is 3%, in favour of the majority spin."]}, "run_times": {"this_property": ["r²SCAN single point with band energies, 6 runs (27 atoms, 320 k-points, spin-polarised): from 8.1 min (bands at 122 k-points) to 36 min (bands at 463 k-points) on 16 vCPUs, summing to 84 min.", "BoltzTraP2, band interpolation and Boltzmann transport, 3 runs (27 atoms, 14 bands): from 5 s (122 irreducible k-points) to 8 s (926 irreducible k-points) on 4 vCPUs (AMD EPYC), summing to 18 s.", "Together these used 22 vCPU-hours."]}}